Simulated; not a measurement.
{"property": "how strain changes a point defect's energies", "host": "hexagonal La2O3", "formula": "La2O3", "defect": "Si on a site of La paired with an interstitial O", "symbol": "Si_La–O_i", "method": "Plane-wave PAW DFT, in a supercell of 120 sites with one k-point away from Γ, Gaussian smearing of 0.01 eV and no symmetry, at 0 K and without vibrations, dispersion or spin–orbit coupling. Each charge starts from its own lowest site, structure and spin, which a search of many sites, rebonded shapes and random moves had found in r²SCAN and HSE06, without strain and with an older build. HSE06 relaxed the atoms to 0.005 eV/Å without strain, and to 0.01 at each strain of the series. DD-r²SCAN and r²SCAN each moved the atoms again, without strain. Each method has its own lattice and elastic constants, and its cutoff's middle is 510 eV in HSE06, 570 eV in DD-r²SCAN and 570 eV in r²SCAN. DD-r²SCAN is a dielectric-dependent global hybrid on r²SCAN, whose 22.5% of exact exchange is the inverse of r²SCAN's optical permittivity. Each relaxed cell was searched for lower electronic states, with an open shell's net spin held. A strained one starts from the unstrained structure and magnetic order, so another form may come lower under strain. Dipoles come from the stress less the perfect supercell's, averaged over the defect's own symmetry. Charged formation energies have Kumagai and Oba's correction, with r²SCAN's static permittivity and its slope in the strain. Their dipoles take the band edge's own slope, in place of the program's estimated offset.", "known_error": "Against measurements, and as a share of their mean size, HSE06 missed the volumes of 12 dopants in Si, Ge, GaAs and diamond by 20% on average, the pressure shifts of 16 levels in Si, Ge, GaAs and InP by 19%, and the traceless dipoles of 6 defects in Si and diamond by 26%, with every clear sign right. Most of those levels' shifts are largely the band's own. No other host was checked, and so no oxide or nitride.", "definitions": "Strain and stress are positive in tension. The conventional cell's a lies along x and its b in the plane of x and y, and tensors are listed as xx, yy, zz, yz, xz and xy. The elastic dipole is minus the formation energy's slope in the strain, with the atoms' chemical potentials fixed. The relaxation volume is that energy's slope in the pressure, where 1 Å³ is 6.24 meV/GPa. It's the crystal's change of volume at a fixed number of sites. An atom's listed neighbours are only its nearest, and may leave out bonds that are over about a tenth longer. A charged defect's values depend on where its electrons go, and have the Fermi level tied to the valence band's top unless they name the conduction band. Where a strain splits either edge, dipoles and slopes take its mean, while the series takes the highest valence state and the lowest conduction one. In this host two valleys of the valence band's top are nearly level, so its slope is a blend of theirs. Under biaxial strain the crystal is a film on the named plane with a free face, and under uniaxial stress a bar along the named direction with free sides, both by linear elasticity. Slopes are for the printed orientation under each equivalent plane or direction. The series takes at each sign the one that lowers the energy most, as if the defect could turn. Each charge is oriented and turned by itself, so the difference of two charges' printed slopes needn't be a level's. The values hold only for the printed form and its copies under the host's symmetry. Any form on an unlike site or along an unlike bond wasn't strained, though it can lie close in energy and have slopes of the other sign.", "notes": ["At the charge +1: In the search this pair lay above its separated parts at every Fermi level, so it isn't bound, and would last only while they can't move.", "By the search it can also take the charge -3 and +3, at which it wasn't strained.", "All the methods share a supercell and k-point that needn't have the host's symmetry. Where an unpaired electron has nearly equal orbitals to choose from, that can pick one or turn the dipole."], "host_crystal": {"space_group": "P-3m1", "a_b_c_Å": {"HSE06": [3.919, 3.919, 6.139], "DD-r²SCAN": [3.923, 3.923, 6.111], "r²SCAN": [3.935, 3.935, 6.127]}, "volume_per_atom_Å3": {"HSE06": 16.33, "DD-r²SCAN": 16.29, "r²SCAN": 16.43}, "bulk_modulus_GPa": {"HSE06": 117, "DD-r²SCAN": 121, "r²SCAN": 116}, "elastic_constants_in_HSE06_GPa": {"C11": 215, "C12": 127, "C13": 83, "C14": 35, "C24": -35, "C33": 138, "C44": 63, "C56": 35, "C66": 44}, "band_gap_eV": {"HSE06": 5.28, "DD-r²SCAN": 6.05, "r²SCAN": 4.23}, "gap_under_pressure_meV_per_GPa": {"HSE06": 5.2, "DD-r²SCAN": 3.0, "r²SCAN": 1.8}, "dipole_to_add_per_unit_charge_for_the_conduction_band_in_HSE06_eV": [3.6, 3.6, -1.3, 0.0, 0.0, 0.0]}, "states": [{"charge": 2, "net_spin_μB": 1, "structure_in_HSE06": {"point_group_within_0.04_Å": "m", "in_words": "One Si has 4 O at 1.64 to 1.68 Å, and lies 1.00 Å from a site of La, which in the perfect crystal has 7 neighbours at a mean 2.53 Å. One O lies between the sites, with 1 O at 1.31 Å and 2 La at 2.59 Å. The host's other largest moves are O by 0.70 Å, O by 0.63 Å, O by 0.63 Å and O by 0.44 Å. The largest moments, in μB, are 0.53 on O and 0.34 on O.", "nearest_atoms_Å": ["Si 0.00 -0.68 -1.28", "O 0.00 0.68 1.29", "O 0.00 1.98 1.11", "O 1.40 0.14 -1.00", "O 0.00 -2.28 -0.90", "O -1.40 0.14 -1.00", "O 0.00 -0.72 -2.96", "La 2.06 0.30 2.81", "La -2.06 0.30 2.81"]}, "Bader_charges_and_volumes_in_HSE06": "Si +3.27 e and 3.1 Å³; O -0.34 e and 11.3 Å³; the perfect host's La +2.13 e and 18.6 Å³; the perfect host's O -1.42 e and 14.8 Å³", "elastic_dipole_eV": {"HSE06": [0.5, -3.8, 13.3, -2.8, 0.0, 0.0], "DD-r²SCAN": [-1.9, -6.4, 12.6, -2.4, 0.0, 0.0], "r²SCAN": [-3.3, -7.8, 12.6, -1.5, 0.0, 0.0]}, "relaxation_volume_Å3": {"HSE06": 10.4, "DD-r²SCAN": 8.7, "r²SCAN": 8.2}, "relaxation_volume_with_the_Fermi_level_at_the_conduction_band_Å3": {"HSE06": 12.0, "DD-r²SCAN": 9.6, "r²SCAN": 8.8}, "slopes_of_the_formation_energy": {"meV_per_%_of_biaxial_strain": {"(0 0 1)": {"HSE06": 193, "DD-r²SCAN": 242, "r²SCAN": 271}}, "meV_per_%_of_strain_under_uniaxial_stress": {"[1 0 0]": {"HSE06": -29, "DD-r²SCAN": -9, "r²SCAN": 3}, "[1 1 0], [0 1 0]": {"HSE06": 64, "DD-r²SCAN": 75, "r²SCAN": 76}}}}, {"charge": 1, "net_spin_μB": 0, "structure_in_HSE06": {"point_group_within_0.1_Å": "m", "in_words": "One Si has 4 O at 1.64 to 1.68 Å, and lies 0.92 Å from a site of La, which in the perfect crystal has 7 neighbours at a mean 2.53 Å. One O lies between the sites, with 1 O at 1.42 Å and 3 La at 2.38 to 2.40 Å. The host's other largest moves are O by 0.71 Å, O by 0.63 Å, O by 0.63 Å and O by 0.62 Å.", "nearest_atoms_Å": ["Si 0.00 -1.52 -1.05", "O 0.00 1.52 1.05", "O 0.00 0.41 1.93", "O -1.40 -0.70 -0.75", "O 1.40 -0.70 -0.75", "O 0.00 -3.12 -0.68", "O 0.00 -1.56 -2.72", "La -1.98 1.84 -0.22", "La 1.98 1.84 -0.22", "La 0.00 2.99 2.95"]}, "Bader_charges_and_volumes_in_HSE06": "Si +3.27 e and 3.1 Å³; O -0.77 e and 10.4 Å³", "elastic_dipole_eV": {"HSE06": [1.3, -2.1, 14.0, -4.6, 0.0, 0.0], "DD-r²SCAN": [-0.3, -3.8, 13.4, -4.8, 0.0, 0.0], "r²SCAN": [-0.3, -3.9, 13.4, -4.4, 0.0, 0.0]}, "relaxation_volume_Å3": {"HSE06": 11.6, "DD-r²SCAN": 10.3, "r²SCAN": 10.7}, "relaxation_volume_with_the_Fermi_level_at_the_conduction_band_Å3": {"HSE06": 12.4, "DD-r²SCAN": 10.8, "r²SCAN": 11.0}, "slopes_of_the_formation_energy": {"meV_per_%_of_biaxial_strain": {"(0 0 1)": {"HSE06": 177, "DD-r²SCAN": 209, "r²SCAN": 214}}, "meV_per_%_of_strain_under_uniaxial_stress": {"[1 0 0]": {"HSE06": -40, "DD-r²SCAN": -26, "r²SCAN": -23}, "[1 1 0], [0 1 0]": {"HSE06": 65, "DD-r²SCAN": 74, "r²SCAN": 73}}}}, {"charge": -1, "net_spin_μB": 0, "structure_in_HSE06": {"point_group_within_0.1_Å": "1", "in_words": "One Si has 4 O at 1.62 to 1.67 Å, and lies 0.17 Å from a site of La, which in the perfect crystal has 7 neighbours at a mean 2.53 Å. One O lies between the sites, with 1 Si at 1.62 Å and 3 La at 2.49 to 2.63 Å. The host's other largest moves are O by 1.11 Å, O by 0.98 Å, O by 0.70 Å and O by 0.69 Å.", "nearest_atoms_Å": ["Si 0.03 0.00 0.81", "O -0.03 0.00 -0.81", "O 1.43 -0.79 1.29", "O -1.32 -0.80 1.38", "O 0.05 1.57 1.36", "La 1.85 -1.09 -2.01", "La 0.04 2.11 -2.34", "La -1.84 -1.10 -2.38", "O 0.04 -0.02 4.20", "O 2.03 -1.18 -5.83"]}, "Bader_charges_and_volumes_in_HSE06": "Si +3.27 e and 2.9 Å³; O -1.58 e and 12.8 Å³", "elastic_dipole_eV": {"HSE06": [2.9, 0.8, 10.0, -0.7, 1.1, -2.2], "DD-r²SCAN": [0.5, -1.5, 9.2, -0.7, 1.1, -2.1], "r²SCAN": [1.3, -0.6, 8.6, -0.7, 1.0, -1.9]}, "relaxation_volume_Å3": {"HSE06": 9.4, "DD-r²SCAN": 7.5, "r²SCAN": 7.8}, "relaxation_volume_with_the_Fermi_level_at_the_conduction_band_Å3": {"HSE06": 8.6, "DD-r²SCAN": 7.0, "r²SCAN": 7.5}, "slopes_of_the_formation_energy": {"meV_per_%_of_biaxial_strain": {"(0 0 1)": {"HSE06": 84, "DD-r²SCAN": 126, "r²SCAN": 104}}, "meV_per_%_of_strain_under_uniaxial_stress": {"[1 0 0]": {"HSE06": -9, "DD-r²SCAN": 2, "r²SCAN": -1}, "[1 1 0]": {"HSE06": 67, "DD-r²SCAN": 72, "r²SCAN": 64}, "[0 1 0]": {"HSE06": -14, "DD-r²SCAN": -1, "r²SCAN": -4}}}}], "levels": [{"transition": "(+2/+1)", "above_the_valence_band_eV": {"HSE06": 1.08, "DD-r²SCAN": 1.53, "r²SCAN": 0.42}, "growth_of_its_distance_from_the_valence_band_meV_per_GPa": {"HSE06": 8, "DD-r²SCAN": 10, "r²SCAN": 16}, "growth_of_its_distance_from_the_conduction_band_meV_per_GPa": {"HSE06": -2, "DD-r²SCAN": -7, "r²SCAN": -14}}, {"transition": "(+1/-1)", "above_the_valence_band_eV": {"HSE06": 1.65, "DD-r²SCAN": 2.02, "r²SCAN": 0.84}, "growth_of_its_distance_from_the_valence_band_meV_per_GPa": {"HSE06": -7, "DD-r²SCAN": -9, "r²SCAN": -9}, "growth_of_its_distance_from_the_conduction_band_meV_per_GPa": {"HSE06": 12, "DD-r²SCAN": 12, "r²SCAN": 11}}], "agreement_of_the_methods": "Each of the defect's volumes and slopes has 3 methods. Of the 20 that aren't close to zero, they differ on the sign of 2 (the uniaxial slope for the charge +2 on [1 0 0] and the uniaxial slope for the charge -1 on [1 0 0]), and their range is a median 24% of the largest size. They agree on the order of the charges' volumes.", "series_in_HSE06": {"hydrostatic_pressure": {"volume_change_%": [-1.5, 0.0, 1.5], "pressure_GPa": [1.81, 0.0, -1.7], "band_gap_eV": [5.284, 5.28, 5.272], "charge_+2": {"change_in_formation_energy_meV": [111, 0, -127], "the_same_at_the_conduction_band_meV": [119, 0, -142], "mean_distance_from_Si_to_its_4_nearest_O_Å": [1.652, 1.653, 1.654], "mean_distance_from_O_to_its_1_nearest_O_Å": [1.312, 1.31, 1.308]}, "charge_+1": {"change_in_formation_energy_meV": [123, 0, -136], "the_same_at_the_conduction_band_meV": [128, 0, -144], "mean_distance_from_Si_to_its_4_nearest_O_Å": [1.652, 1.654, 1.655], "mean_distance_from_O_to_its_1_nearest_O_Å": [1.411, 1.415, 1.419]}, "charge_-1": {"change_in_formation_energy_meV": [95, 0, -107], "mean_distance_from_Si_to_its_4_nearest_O_Å": [1.656, 1.658, 1.66], "mean_distance_from_O_to_its_1_nearest_Si_Å": [1.62, 1.624, 1.628]}, "(+2/+1)_above_the_valence_band_eV": [1.091, 1.078, 1.069], "(+1/-1)_above_the_valence_band_eV": [1.635, 1.664]}, "biaxial_strain_on_(0 0 1)": {"strain_%": [-2.0, -1.0, 0.0, 1.0, 2.0], "stress_GPa": [-5.24, -2.52, 0.0, 2.3, 4.39], "volume_change_per_unit_strain": 0.79, "band_gap_eV": [5.377, 5.353, 5.28, 5.163, 5.05], "rise_of_the_valence_top_beyond_its_mean_slope_meV": [62, 15, 0, 29, 56], "charge_+2": {"change_in_formation_energy_meV": [-385, -193, 0, 211, 341], "the_same_at_the_conduction_band_meV": [-190, -46, 0, -22, -118], "mean_distance_from_Si_to_its_4_nearest_O_Å": [1.647, 1.65, 1.653, 1.656, 1.657], "mean_distance_from_O_to_its_1_nearest_O_Å": [1.316, 1.313, 1.31, 1.306, 1.303]}, "charge_+1": {"change_in_formation_energy_meV": [-400, -188, 0, 172, 275], "the_same_at_the_conduction_band_meV": [-303, -115, 0, 55, 46], "mean_distance_from_Si_to_its_4_nearest_O_Å": [1.646, 1.65, 1.654, 1.656, 1.658], "mean_distance_from_O_to_its_1_nearest_O_Å": [1.413, 1.414, 1.415, 1.416, 1.418]}, "charge_-1": {"change_in_formation_energy_meV": [-326, -124, 0, 31, 8], "mean_distance_from_Si_to_its_4_nearest_O_Å": [1.655, 1.657, 1.658, 1.659, 1.658], "mean_distance_from_O_to_its_1_nearest_Si_Å": [1.623, 1.624, 1.624, 1.624, 1.625]}, "(+2/+1)_above_the_valence_band_eV": [1.062, 1.082, 1.078, 1.039, 1.012]}, "uniaxial_stress_along_[1 0 0]_unless_another_is_named": {"strain_%": [-1.0, 0.0, 1.0], "stress_GPa": [-0.83, 0.0, 0.81], "volume_change_per_unit_strain": 0.13, "band_gap_eV": [5.257, 5.28, 5.249], "rise_of_the_valence_top_beyond_its_mean_slope_meV": [35, 0, 14], "charge_+2": {"direction": ["[1 1 0]", null, "[1 0 0]"], "change_in_formation_energy_meV": [-2, 0, -9], "the_same_at_the_conduction_band_meV": [-47, 0, -70], "mean_distance_from_Si_to_its_4_nearest_O_Å": [1.653, 1.653, 1.654], "mean_distance_from_O_to_its_1_nearest_O_Å": [1.309, 1.31, 1.307]}, "charge_+1": {"direction": ["[1 1 0]", null, "[1 0 0]"], "change_in_formation_energy_meV": [-38, 0, -33], "the_same_at_the_conduction_band_meV": [-61, 0, -64], "mean_distance_from_Si_to_its_4_nearest_O_Å": [1.653, 1.654, 1.654], "mean_distance_from_O_to_its_1_nearest_O_Å": [1.415, 1.415, 1.416]}, "charge_-1": {"direction": ["[1 1 0]", null, "[0 1 0]"], "change_in_formation_energy_meV": [-121, 0, -48], "mean_distance_from_Si_to_its_4_nearest_O_Å": [1.658, 1.658, 1.658], "mean_distance_from_O_to_its_1_nearest_Si_Å": [1.624, 1.624, 1.624]}, "(+2/+1)_above_the_valence_band_eV": [1.042, 1.078, 1.054]}}, "run_times": ["HSE06 relaxation and search for lower states of the perfect supercell, in the DFT code (120 atoms): 48 s on one H200.", "HSE06 relaxation and search for lower states, in the DFT code, 3 runs (121 atoms): 34 to 48 s each on one H100.", "HSE06 relaxations and searches for lower states under strain of the perfect supercell, in the DFT code, 5 runs (120 atoms): 47 to 87 s each on one H200.", "HSE06 relaxations and searches for lower states under strain, in the DFT code, 3 runs (121 atoms): 195 to 274 s each on one H100.", "DD-r²SCAN relaxation and search for lower states of the perfect supercell, in the DFT code (120 atoms): 39 s on one H200.", "DD-r²SCAN relaxation and search for lower states, in the DFT code, 3 runs (121 atoms): 45 to 53 s each on one H100.", "r²SCAN relaxation and search for lower states of the perfect supercell, in the DFT code (120 atoms): 177 s on 8 vCPUs (AMD EPYC).", "r²SCAN relaxation and search for lower states, in the DFT code, 3 runs (121 atoms): 322 to 646 s each on 8 vCPUs (Intel Xeon)."]}